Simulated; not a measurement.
{"formula": "Ta3CuAl2C", "space_group": "Fd-3m", "property": "plasma frequency and Fermi velocity", "method": {"name": "r²SCAN", "program": "The DFT code and BoltzTraP2 26.3.1", "known_error": "In our tests on 28 metals, its plasma frequencies missed the measured ones by 13% in the median and were mostly too high, most of all in the magnets Fe and FeSn, at 1.7 and 2.6 times the measured."}, "notes": ["BoltzTraP2 interpolated the bands from 328 irreducible k-points. The sums over the Fermi surface are at 300 K, without spin–orbit coupling. The plasma frequency is Drude's, unscreened. All electrons are taken to have one mean free path λ, which isn't calculated. Correlations that make electrons heavier are left out."], "structure": {"origin_choice": 2, "cell": {"a": 11.651}, "sites": [["Ta", "48f", 0.4416, 0.125, 0.125], ["Cu", "16c", 0, 0, 0], ["Al", "32e", 0.2082, 0.2082, 0.2082], ["C", "16d", 0.5, 0.5, 0.5]], "relaxed_in": "r²SCAN", "starting_structure": "a guess, made by putting other elements into another crystal's structure, and relaxing or resizing it with learned potentials"}, "values": {"plasma_frequency_eV": 2.14, "rms_fermi_velocity_1e5_m_per_s": 2.55, "resistivity_times_mean_free_path_1e-16_ohm_m2": 31.1}, "ground_state": {"method": "r²SCAN", "program": "dft", "energy_above_hull_meV_per_atom": 0, "magnetic_order": "none"}, "notes_on_the_results": {"notes": ["On their own k-mesh, these sums have 0.38 states per eV and atom at the Fermi level."]}, "run_times": {"this_property": ["r²SCAN single point with band energies, 9 runs (28 atoms, 5×5×5 k-mesh): from 10 s (bands at 16 k-points) to 66 s (bands at 320 k-points) on 16 vCPUs (AMD EPYC), summing to 5.2 min.", "BoltzTraP2, band interpolation and Boltzmann transport, 5 runs (28 atoms): from 2 s (6 bands, 16 irreducible k-points) to 5 s (7 bands, 328 irreducible k-points) on 4 vCPUs (Intel Xeon), summing to 18 s.", "Together these used 84 vCPU-minutes."]}}